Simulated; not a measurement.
{"material": "Pbcn BiVO₄(010) on P4₃2₁2 ZnP₂(001)", "family": "junctions of semiconductors and insulators", "design": {"substrate": "ZnP2", "film": "BiVO4 Pbcn", "fit": 1}, "method": "One abrupt interface between two stoichiometric slabs in vacuum, at 0 K, with the film strained to the substrate. Indices are on the axes of each space group's standard setting. Each crystal was relaxed beforehand in r²SCAN+rVV10 in VASP. The learned potential PET-MAD ranked its faces and endings, and with D3 chose the arrangement, and but for magnetic metals and some other magnets set the film's thinning and inner displacements and each slab's far face, which DFT holds as they are. r²SCAN+rVV10 in our DFT code (PAW, 480 eV, dipole correction) relaxed up to 6 Å on each side of the interface, and the same atoms of each slab alone, for up to three pairs of endings. The values are those of the pair with the highest work of separation less the cost of its two cuts, which is the potential's less what the bare slabs gain in DFT. Band edges are those of the unstrained bulk crystals in HSE06, plus any spin–orbit shift, lined up by the atoms' potentials in each slab's middle, and followed to the interface along any field there. The spin–orbit shifts of BiVO₄ are HSE06's own, on that build. They're how far the whole zone's edges move, against the mean potential, when the coupling is turned on. The spin–orbit shifts of ZnP₂ are from r²SCAN in VASP. For ZnP₂, VASP's first run ended with a residual of over 0.02 in its density, so the shifts are a second's, which left the kinetic energy's density unmixed.", "check_against_measurements": {"summary": "The valence offsets were compared with published measurements on 103 pairs, whatever face was measured, and the conduction offsets on 40, many of them derived from measured gaps. They were 0.91 and 0.93 eV off (root mean square). Half of the valence offsets were within 0.38 eV, but 19 missed by over 1 eV, and the worst by 3.9 eV. Sorted afterwards, those with a face that is said to be made neutral by a partly filled plane, or with a warning of a field, did no better than predicting no change, and those with a gap of over 6 eV were about 1.2 eV off. The work and the dipole are unchecked. About a fifth of the library was added after this comparison: most of its magnets, ordered alloys and semimetals, every crystal of over 24 atoms, and those with Pr, Nd or a noble gas.", "properties": {"valence offset": {"bar": "missed, with a mean error in a change of 0.92 eV, against a bar of 0.35 and 1.76 for predicting no change", "least_change_taken_as_resolved": "0.95 eV"}, "conduction offset": {"bar": "missed, with a mean error in a change of 0.70 eV, against a bar of 0.35 and 1.42 for predicting no change", "least_change_taken_as_resolved": "0.95 eV"}}}, "warnings": ["Nothing tests how far the two crystals would react in time, or whether this interface could be grown. Other faces, endings or oxygen contents can give very different values."], "caution": "Some of these results are doubtful; see the notes after them.", "substrate": {"formula": "ZnP2", "space_group": "P4_32_12", "lattice_lengths_A": [5.037, 5.037, 18.366], "face": "(001)", "cells_in_the_ending": 1, "outer_planes_before_relaxing": "ZnP, P₂ at 1.4 Å, ZnP at 2.7 Å", "on_the_relaxed_bare_face": "each element's outermost atom lies at a depth of 0.0 Å for P and 0.4 Å for Zn", "hse06_gap_eV": 2.12, "r2scan_rvv10_gap_without_spin_orbit_coupling_eV": 1.59, "spin_orbit_coupling_included": true, "bare_ionisation_energy_eV": 5.39, "bare_electron_affinity_eV": 3.27}, "film": {"formula": "BiVO4", "space_group": "Pbcn", "lattice_lengths_A": [5.014, 11.925, 5.257], "face": "(010)", "cells_in_the_ending": 1, "outer_planes_before_relaxing": "O₂, BiV at 1.0 Å, O₂ at 1.9 Å, O₂ at 2.7 Å", "on_the_relaxed_bare_face": "each element's outermost atom lies at a depth of 0.0 Å for O, 0.9 Å for Bi and 1.0 Å for V", "note": "The lattice lengths are the unstrained crystal's, and the bare levels the strained film's.", "hse06_gap_eV": 3.38, "r2scan_rvv10_gap_without_spin_orbit_coupling_eV": 2.7, "spin_orbit_coupling_included": true, "bare_ionisation_energy_eV": 8.11, "bare_electron_affinity_eV": 4.72}, "fit": "1 cell of BiVO₄(010) on 1 of ZnP₂(001), with [001] along [100], in 25.4 Å² and 72 atoms; the film is strained by +0.5% and −4.2% in the plane and +1.4% along its normal", "values": {"valence_offset_eV": -2.16, "conduction_offset_eV": -0.9, "work_of_separation_J_per_m2": 0.84, "shortest_distance_across_A": 2.03, "interface_dipole_eV": 0.56, "alignment": "staggered (type II), with the lower conduction edge in BiVO₄ and the higher valence edge in ZnP₂"}, "standard_errors": {}, "definitions": {"valence_offset_eV": "The film's valence edge less the substrate's.", "conduction_offset_eV": "The film's conduction edge less the substrate's.", "work_of_separation_J_per_m2": "The energy to part the interface into two relaxed slabs, with the film still strained.", "shortest_distance_across_A": "The shortest distance between an atom of the substrate and one of the film.", "interface_dipole_eV": "How far joining raises the film's levels against the substrate's, from where a common vacuum level puts them."}, "search": ["the learned potential PET-MAD, with D3's dispersion, relaxed 32 placings, and has a work of separation of 0.99 J/m² for this one", "ZnP₂ ends, before relaxing and in one cell of its face, in ZnP, P₂ at 1.4 Å, ZnP at 2.7 Å", "BiVO₄ ends, before relaxing and in one cell of its face, in O₂, BiV at 1.0 Å, O₂ at 1.9 Å, O₂ at 2.7 Å"], "other_endings": [], "bonding": "shortest distance across 2.03 Å (O–Zn, the film's atom first); contacts within 1.17 times their covalent radii and 0.7 Å of both atoms' shortest: O–Zn 3.9 per nm² at 2.03 Å", "structure": {"cell_A": [[5.037, 0.0, 0.0], [0.0, 5.037, 0.0], [0.0, 0.0, 56.0]], "symbols": "Zn P P P P Zn Zn P P P P Zn Zn P P P P Zn Zn P P P P Zn O O Bi V O O O O V Bi O O O O Bi V O O O O V Bi O O O O Bi V O O O O V Bi O O O O Bi V O O O O V Bi O O", "substrate_atoms": 24, "positions_from_the_learned_potential_A": [[2.03, 4.4, 7.84], [3.63, 1.01, 7.44], [2.63, 2.39, 8.79], [0.03, 0.04, 8.83], [0.97, 1.59, 10.03], [4.34, 3.27, 10.18], [1.74, 0.68, 12.03], [3.43, 4.04, 12.18], [5.0, 4.94, 13.38], [2.56, 2.42, 13.41], [4.12, 1.52, 14.61], [0.77, 3.2, 14.76], [3.2, 0.77, 16.62], [1.52, 4.12, 16.77], [2.42, 2.56, 17.97], [4.94, 5.0, 18.0], [4.05, 3.43, 19.2], [0.69, 1.73, 19.36], [3.29, 4.34, 21.22], [1.57, 0.95, 21.34], [0.03, 0.06, 22.59], [2.42, 2.6, 22.53], [0.97, 3.51, 23.82], [4.26, 1.91, 23.83], [1.15, 3.2, 48.56], [3.38, 4.72, 48.56], [4.8, 1.42, 47.61], [2.28, 3.94, 47.59], [3.14, 2.65, 46.69], [1.42, 0.17, 46.66], [3.98, 0.22, 45.82], [0.59, 2.62, 45.8], [4.81, 3.94, 44.98], [2.29, 1.42, 44.81], [0.88, 4.64, 43.93], [3.69, 3.26, 43.93], [3.4, 0.75, 42.55], [1.18, 2.12, 42.55], [4.81, 3.95, 41.68], [2.29, 1.43, 41.48], [1.47, 0.14, 40.62], [3.1, 2.73, 40.63], [0.59, 2.73, 39.79], [3.99, 0.14, 39.8], [4.81, 1.43, 38.94], [2.29, 3.96, 38.74], [3.7, 2.11, 37.88], [0.89, 0.75, 37.88], [1.25, 3.17, 36.5], [3.32, 4.73, 36.5], [4.8, 1.43, 35.64], [2.29, 3.95, 35.41], [3.19, 2.7, 34.57], [1.38, 0.17, 34.56], [3.9, 0.17, 33.77], [0.68, 2.7, 33.77], [4.81, 3.95, 32.92], [2.29, 1.43, 32.69], [0.8, 4.73, 31.84], [3.77, 3.17, 31.84], [3.41, 0.69, 30.45], [1.22, 2.17, 30.39], [4.8, 3.97, 29.66], [2.33, 1.42, 29.37], [1.42, 0.15, 28.55], [3.13, 2.74, 28.52], [0.56, 2.82, 27.58], [3.92, 0.24, 27.79], [4.76, 1.44, 26.85], [2.23, 3.99, 26.72], [3.61, 2.02, 25.72], [0.86, 0.67, 25.91]], "relaxed_positions_A": [[2.03, 4.4, 7.84], [3.63, 1.01, 7.44], [2.63, 2.39, 8.79], [0.03, 0.04, 8.83], [0.97, 1.59, 10.03], [4.34, 3.27, 10.18], [1.74, 0.68, 12.03], [3.43, 4.04, 12.18], [5.0, 4.94, 13.38], [2.56, 2.42, 13.41], [4.12, 1.52, 14.61], [0.77, 3.2, 14.76], [3.2, 0.77, 16.62], [1.52, 4.12, 16.77], [2.42, 2.56, 17.97], [4.94, 5.0, 18.0], [4.04, 3.43, 19.21], [0.68, 1.74, 19.35], [3.29, 4.35, 21.22], [1.56, 0.96, 21.37], [0.03, 0.06, 22.63], [2.43, 2.61, 22.55], [0.98, 3.51, 23.85], [4.25, 1.91, 23.83], [1.22, 3.22, 48.52], [3.45, 4.73, 48.52], [4.87, 1.43, 47.58], [2.35, 3.95, 47.56], [3.21, 2.66, 46.65], [1.49, 0.18, 46.62], [4.05, 0.23, 45.78], [0.66, 2.63, 45.77], [4.88, 3.96, 44.94], [2.35, 1.43, 44.77], [0.95, 4.65, 43.89], [3.76, 3.27, 43.89], [3.47, 0.76, 42.51], [1.25, 2.13, 42.51], [4.88, 3.96, 41.65], [2.36, 1.44, 41.44], [1.54, 0.15, 40.58], [3.17, 2.74, 40.59], [0.66, 2.74, 39.76], [4.06, 0.15, 39.76], [4.88, 1.44, 38.91], [2.36, 3.97, 38.7], [3.76, 2.12, 37.84], [0.96, 0.76, 37.84], [1.32, 3.18, 36.46], [3.39, 4.74, 36.46], [4.87, 1.44, 35.6], [2.36, 3.96, 35.37], [3.26, 2.71, 34.53], [1.45, 0.18, 34.53], [3.97, 0.18, 33.73], [0.75, 2.71, 33.73], [4.88, 3.96, 32.89], [2.36, 1.44, 32.66], [0.87, 4.74, 31.8], [3.84, 3.18, 31.8], [3.48, 0.7, 30.47], [1.32, 2.19, 30.38], [4.86, 4.02, 29.58], [2.42, 1.44, 29.36], [1.5, 0.2, 28.53], [3.19, 2.75, 28.48], [0.59, 2.91, 27.48], [3.99, 0.3, 27.86], [4.75, 1.48, 26.85], [2.22, 4.03, 26.59], [3.55, 1.97, 25.73], [0.82, 0.68, 25.91]], "largest_force_eV_per_A": 0.02}, "notes_on_the_results": {"warnings": ["The comparison with measurements had no search of the whole zone, and took every spin–orbit shift from r²SCAN, so it doesn't test how the edges of BiVO₄ are found here."]}, "run_times": ["structure search with the learned potential PET-MAD and D3 (72 atoms): 269 s on 16 vCPUs (AMD EPYC).", "r²SCAN+rVV10 potentials and edges of a bulk crystal in our DFT code, 2 runs (24 atoms): 7 to 9 s each on 16 vCPUs (AMD EPYC).", "HSE06 band edges of a bulk crystal in our DFT code, 2 runs (24 atoms): 12 to 18 s each on 60 vCPUs (AMD EPYC).", "r²SCAN+rVV10 relaxation of a slab in our DFT code, 3 runs (24 to 72 atoms): 35 to 394 s each on 16 vCPUs (Intel Xeon).", "r²SCAN+rVV10 single point of a slab in our DFT code, 3 runs (24 to 72 atoms): 10 to 168 s each on 16 vCPUs (AMD EPYC, Intel Xeon).", "HSE06 band edges of ZnP₂, at listed points and over the zone, in our DFT code (24 atoms): 26 s on 16 vCPUs (AMD EPYC).", "HSE06 band edges of BiVO₄, at listed points and over the zone, in our DFT code (24 atoms): 27 s on 16 vCPUs (AMD EPYC).", "HSE06 band edges of BiVO₄ over the zone, without and with spin–orbit coupling, each started from r²SCAN, in our DFT code (24 atoms): 334 s on 16 vCPUs (Intel Xeon)."]}